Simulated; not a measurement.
{"material": "Pm-3m CoGa(110) on R-3m AgScO₂(0001)", "family": "metals on semiconductors and insulators", "design": {"substrate": "AgScO2", "film": "CoGa", "fit": 1}, "method": "One abrupt interface between two stoichiometric slabs in vacuum, at 0 K, with the film strained to the substrate. Indices are on the axes of each space group's standard setting. Each crystal was relaxed beforehand in r²SCAN+rVV10 in VASP. The learned potential PET-MAD ranked its faces and endings, and with D3 chose the arrangement, and but for magnetic metals and some other magnets set the film's thinning and inner displacements and each slab's far face, which DFT holds as they are. r²SCAN+rVV10 in our DFT code (PAW, 480 eV, dipole correction) relaxed up to 6 Å on each side of the interface, and the same atoms of each slab alone, for up to three pairs of endings. The values are those of the pair with the highest work of separation less the cost of its two cuts, which is the potential's less what the bare slabs gain in DFT. Band edges are those of the unstrained bulk crystals in HSE06, plus any spin–orbit shift from r²SCAN in VASP, lined up by the atoms' potentials in each slab's middle, and followed to the interface along any field there.", "check_against_measurements": {"summary": "The barriers were compared with published measurements on 249 pairs, whatever face was measured and with a pair's two barriers related by its measured gap, and were 0.45 eV off for electrons and 0.53 for holes (root mean square), with the largest misses on wide gaps. Their differences between two substrates under one metal beat predicting none, though for electrons only narrowly without the gaps of over 5 eV, but those between two metals on one substrate didn't: they were 0.44 eV off against 0.38, though 70% of those measured at 0.2 eV or more had the right sign. The works were compared with those of 62 pairs, mostly from liquid drops on ceramics or glass and then raised by 28% (the median by which the solid metals' calculated surface energies exceed their liquids' measured surface tensions), and were 0.76 J/m² too high on average, most of all on nitrides, SiC and diamond, and their differences were worse than predicting none (1.04 against 0.54 J/m²). The dipole is unchecked. Where two metals' barriers were calculated to differ by 0.65 eV or more, the measured difference was typically a third of that, so a ranking of metals is the calculation's, and may not hold in real contacts. The 25 electron barriers that were calculated at 0.6 eV or less, with 1.5 eV or more for holes, were 0.5 eV too low on average. About a fifth of the library was added after this comparison: most of its magnets, ordered alloys and semimetals, every crystal of over 24 atoms, and those with Pr, Nd or a noble gas. Eleven electron barriers with those metals, seven of them Cr's, were then 0.77 eV off, or 0.43 without Cr on BN, which was 2.2 eV too low. Three more were stopped unfinished.", "properties": {"electron barrier": {"bar": "missed, with an error in a change of substrate of 0.63 eV, against a bar of 0.40 and 1.31 for predicting no change", "least_change_taken_as_resolved": "0.65 eV"}, "hole barrier": {"bar": "missed, with an error in a change of substrate of 0.80 eV, against a bar of 0.40 and 1.71 for predicting no change", "least_change_taken_as_resolved": "0.8 eV"}}, "failed": {"a barrier's change between two metals on one substrate": "an error of 0.44 eV, against a bar of 0.40 and 0.38 for predicting no change", "work of separation": "an error in a change of 1.04 J/m², against a bar of 0.45 and 0.54 for predicting no change"}}, "known_limit": "Against measurements of liquid metals on crystals with a gap, this method's works of separation did worse than predicting no change. They are those of ideal, clean faces, and can be many times the measured ones, above all on diamond, SiC and nitrides. Our DFT code often warns that a k-mesh, which is shifted off Γ, lacks the crystal's symmetry. For 107 bulk crystals with that warning, the HSE06 gaps were within 0.1 eV of VASP's. Its effect on the slabs is untested.", "warnings": ["CoGa is taken to have no magnetic order, and so has no spin here, whether or not r²SCAN would give it a moment.", "Nothing tests how far the two crystals would react in time, or whether this interface could be grown. Other faces, endings or oxygen contents can give very different values."], "caution": "Some of these results are doubtful; see the notes after them.", "substrate": {"formula": "AgScO2", "space_group": "R-3m", "lattice_lengths_A": [3.199, 3.199, 18.572], "face": "(0001)", "cells_in_the_ending": 2, "outer_planes_before_relaxing": "Ag, O₂ at 2.1 Å", "on_the_relaxed_bare_face": "each element's outermost atom lies at a depth of 0.0 Å for Ag, 1.4 Å for O and 2.4 Å for Sc", "hse06_gap_eV": 3.52, "r2scan_rvv10_gap_without_spin_orbit_coupling_eV": 2.52, "spin_orbit_coupling_included": true, "bare_ionisation_energy_eV": 4.56, "bare_electron_affinity_eV": 1.03}, "film": {"formula": "CoGa", "space_group": "Pm-3m", "lattice_lengths_A": [2.836, 2.836, 2.836], "face": "(110)", "cells_in_the_ending": 1, "outer_planes_before_relaxing": "CoGa, CoGa at 2.0 Å", "on_the_relaxed_bare_face": "each element's outermost atom lies at a depth of 0.0 Å for Ga and 0.3 Å for Co", "note": "The lattice lengths are the unstrained crystal's, and the bare levels the strained film's.", "bare_work_function_eV": 4.99}, "fit": "8 cells of CoGa(110) on 10 of AgScO₂(0001), with [2-21] along [5-1-40], in 88.6 Å² and 216 atoms; the film is strained by −0.3% and −2.3% in the plane and +1.2% along its normal", "values": {"electron_barrier_eV": 2.93, "hole_barrier_eV": 0.59, "work_of_separation_J_per_m2": 1.94, "shortest_distance_across_A": 2.48, "interface_dipole_eV": 1.02}, "standard_errors": {}, "definitions": {"electron_barrier_eV": "The substrate's conduction edge less the Fermi level.", "hole_barrier_eV": "The Fermi level less the substrate's valence edge.", "work_of_separation_J_per_m2": "The energy to part the interface into two relaxed slabs, with the film still strained.", "shortest_distance_across_A": "The shortest distance between an atom of the substrate and one of the film.", "interface_dipole_eV": "How far joining raises the film's levels against the substrate's, from where a common vacuum level puts them."}, "search": ["the learned potential PET-MAD, with D3's dispersion, relaxed 32 placings, and has a work of separation of 2.07 J/m² for this one", "AgScO₂(0001) is made neutral by a partly filled outer plane, and ends, before relaxing and in 2 cells of its face, in Ag, O₂ at 2.1 Å", "CoGa ends, before relaxing and in one cell of its face, in CoGa, CoGa at 2.0 Å"], "other_endings": [], "bonding": "shortest distance across 2.48 Å (Ga–Ag, the film's atom first); contacts within 1.17 times their covalent radii and 0.7 Å of both atoms' shortest: Ga–Ag 10.2 per nm² at 2.48–3.05 Å, Co–Ag 11.3 per nm² at 2.56–2.72 Å", "structure": {"cell_A": [[-1.6, -8.312, 0.0], [9.598, -5.541, 0.0], [0.0, 0.0, 43.2]], "symbols": "Ag O O Sc Sc O O Ag Ag O O Sc Sc O O Ag Ag O O Sc Sc O O Ag Ag O O Sc Sc O O Ag Ag O O Sc Sc O O Ag Ag O O Sc Sc O O Ag Ag O O Sc Sc O O Ag Ag O O Sc Sc O O Ag Ag O O Sc Sc O O Ag Ag O O Sc Sc O O Ag Ag O O Sc Sc O O Ag Ag O O Sc Sc O O Ag Ag O O Sc Sc O O Ag Ag O O Sc Sc O O Ag Ag O O Sc Sc O O Ag Co Ga Co Ga Co Ga Co Ga Co Ga Co Ga Co Ga Co Ga Co Ga Co Ga Co Ga Co Ga Co Ga Co Ga Co Ga Co Ga Co Ga Co Ga Co Ga Co Ga Co Ga Co Ga Co Ga Co Ga Co Ga Co Ga Co Ga Co Ga Co Ga Co Ga Co Ga Co Ga Co Ga Co Ga Co Ga Co Ga Co Ga Co Ga Co Ga Co Ga Co Ga Co Ga Co Ga Co Ga Co Ga Co Ga Co Ga Co Ga", "substrate_atoms": 120, "positions_from_the_learned_potential_A": [[3.3, -3.63, 6.67], [4.79, -2.77, 8.14], [4.81, -8.3, 8.06], [4.78, -10.16, 9.07], [1.62, -10.14, 9.2], [3.17, -3.71, 10.16], [3.22, -9.22, 10.15], [3.2, -9.24, 12.21], [3.2, -3.69, 12.21], [3.2, -9.24, 14.28], [3.2, -3.69, 14.28], [4.8, -8.31, 15.31], [4.8, -2.77, 15.31], [1.6, -10.16, 16.34], [4.8, -10.16, 16.34], [4.8, -10.16, 18.41], [3.2, -1.85, 18.41], [4.8, -10.11, 20.45], [1.57, -10.14, 20.47], [3.17, -3.67, 21.51], [3.18, -9.21, 21.5], [3.21, -11.08, 22.43], [1.58, -2.82, 22.5], [5.6, -3.48, 24.24], [0.1, -9.17, 6.67], [1.59, -8.31, 8.14], [3.21, -5.53, 8.06], [3.18, -7.39, 9.07], [0.02, -7.37, 9.2], [1.57, -0.94, 10.16], [1.62, -6.45, 10.15], [1.6, -6.47, 12.21], [1.6, -0.92, 12.21], [1.6, -6.47, 14.28], [1.6, -0.92, 14.28], [3.2, -5.54, 15.31], [1.6, -8.31, 15.31], [0.0, -7.39, 16.34], [3.2, -7.39, 16.34], [3.2, -7.39, 18.41], [0.0, -7.39, 18.41], [3.22, -7.36, 20.44], [-0.02, -7.42, 20.46], [0.01, -9.24, 21.66], [1.59, -6.51, 21.41], [1.64, -8.26, 22.51], [7.95, -13.82, 22.54], [3.51, -7.3, 24.14], [8.1, -11.94, 6.67], [-0.01, -5.54, 8.14], [1.61, -2.76, 8.06], [1.58, -4.62, 9.07], [8.02, -10.14, 9.2], [7.97, -12.02, 10.16], [0.02, -3.68, 10.15], [0.0, -3.69, 12.21], [8.0, -12.01, 12.21], [-0.0, -3.69, 14.28], [8.0, -12.01, 14.28], [1.6, -2.77, 15.31], [0.0, -5.54, 15.31], [8.0, -10.16, 16.34], [1.6, -4.62, 16.34], [1.6, -4.62, 18.41], [8.0, -10.16, 18.41], [1.61, -4.62, 20.43], [7.97, -10.15, 20.45], [8.0, -12.0, 21.48], [0.02, -3.65, 21.41], [-0.01, -5.51, 22.49], [6.39, -11.1, 22.5], [1.48, -5.07, 24.13], [6.5, -9.17, 6.67], [7.99, -8.31, 8.14], [-1.59, -8.3, 8.06], [-0.02, -1.85, 9.07], [6.42, -7.37, 9.2], [6.37, -9.25, 10.16], [8.02, -6.45, 10.15], [8.0, -6.47, 12.21], [6.4, -9.24, 12.21], [8.0, -6.47, 14.28], [6.4, -9.24, 14.28], [0.0, -0.0, 15.31], [8.0, -8.31, 15.31], [6.4, -7.39, 16.34], [0.0, -1.85, 16.34], [0.0, -1.85, 18.41], [6.4, -7.39, 18.41], [0.02, -1.8, 20.46], [6.4, -7.38, 20.47], [6.37, -9.22, 21.56], [8.0, -6.48, 21.5], [8.01, -8.33, 22.49], [4.76, -8.27, 22.52], [8.26, -9.78, 24.15], [4.9, -6.4, 6.67], [6.39, -5.54, 8.14], [6.41, -11.07, 8.06], [7.98, -4.62, 9.07], [4.82, -4.6, 9.2], [4.77, -6.48, 10.16], [4.82, -11.99, 10.15], [6.4, -3.69, 12.21], [4.8, -6.47, 12.21], [6.4, -3.69, 14.28], [4.8, -6.47, 14.28], [6.4, -11.08, 15.31], [6.4, -5.54, 15.31], [4.8, -4.62, 16.34], [6.4, -12.93, 16.34], [8.0, -4.62, 18.41], [4.8, -4.62, 18.41], [6.42, -12.94, 20.43], [4.78, -4.62, 20.44], [4.83, -6.43, 21.5], [4.82, -11.99, 21.37], [6.42, -5.47, 22.5], [3.17, -5.55, 22.53], [8.12, -4.87, 24.15], [1.45, -7.97, 36.23], [3.65, -6.93, 36.53], [2.45, -6.25, 34.28], [2.65, -8.67, 34.32], [1.45, -7.98, 32.29], [3.65, -6.94, 32.31], [2.45, -6.24, 30.3], [2.65, -8.67, 30.27], [1.46, -7.97, 28.28], [3.65, -6.94, 28.27], [2.45, -6.25, 26.33], [2.62, -8.71, 26.08], [3.85, -9.36, 36.23], [6.05, -8.32, 36.53], [4.85, -7.63, 34.28], [5.05, -10.06, 34.32], [3.85, -9.36, 32.29], [6.05, -8.32, 32.31], [4.85, -7.63, 30.3], [5.05, -10.06, 30.27], [3.85, -9.37, 28.29], [6.04, -8.32, 28.29], [4.86, -7.62, 26.36], [5.07, -10.03, 26.05], [3.45, -4.51, 36.23], [5.65, -3.47, 36.53], [4.45, -2.78, 34.28], [4.65, -5.21, 34.32], [3.45, -4.51, 32.29], [5.65, -3.48, 32.31], [4.45, -2.79, 30.31], [4.65, -5.21, 30.27], [3.45, -4.52, 28.28], [5.66, -3.48, 28.3], [4.46, -2.78, 26.42], [4.64, -5.23, 26.03], [6.25, -10.75, 36.23], [8.45, -9.71, 36.53], [7.25, -9.02, 34.28], [7.45, -11.44, 34.32], [6.25, -10.75, 32.29], [8.45, -9.71, 32.31], [7.25, -9.02, 30.3], [7.45, -11.44, 30.27], [6.25, -10.76, 28.28], [8.45, -9.71, 28.27], [7.24, -8.99, 26.38], [7.44, -11.45, 26.03], [5.85, -5.9, 36.23], [8.05, -4.86, 36.53], [6.85, -4.17, 34.28], [7.05, -6.59, 34.32], [5.85, -5.9, 32.29], [8.05, -4.86, 32.31], [6.85, -4.17, 30.31], [7.05, -6.59, 30.27], [5.85, -5.9, 28.28], [8.06, -4.87, 28.27], [6.85, -4.18, 26.36], [7.04, -6.6, 26.0], [-0.95, -6.59, 36.23], [1.25, -5.55, 36.53], [0.05, -4.86, 34.28], [0.25, -7.29, 34.32], [-0.95, -6.59, 32.29], [1.25, -5.55, 32.31], [0.05, -4.86, 30.3], [0.25, -7.28, 30.27], [-0.95, -6.58, 28.27], [1.25, -5.55, 28.26], [0.04, -4.87, 26.33], [0.25, -7.29, 26.0], [8.25, -7.28, 36.23], [0.85, -0.7, 36.53], [9.25, -5.56, 34.28], [-0.15, -2.44, 34.32], [8.25, -7.29, 32.29], [0.85, -0.7, 32.31], [9.25, -5.55, 30.3], [-0.15, -2.44, 30.27], [8.25, -7.29, 28.28], [0.85, -0.7, 28.3], [9.28, -5.57, 26.37], [-0.15, -2.42, 26.0], [1.05, -3.13, 36.23], [3.25, -2.09, 36.53], [2.05, -1.4, 34.28], [2.25, -3.82, 34.32], [1.05, -3.13, 32.29], [3.25, -2.09, 32.31], [2.05, -1.4, 30.3], [2.25, -3.82, 30.27], [1.04, -3.14, 28.28], [3.24, -2.08, 28.3], [2.02, -1.37, 26.39], [2.29, -3.76, 26.11]], "relaxed_positions_A": [[3.3, -3.63, 6.67], [4.79, -2.77, 8.14], [4.81, -8.3, 8.06], [4.78, -10.16, 9.07], [1.62, -10.14, 9.2], [3.17, -3.71, 10.16], [3.22, -9.22, 10.15], [3.2, -9.24, 12.21], [3.2, -3.69, 12.21], [3.2, -9.24, 14.28], [3.2, -3.69, 14.28], [4.8, -8.31, 15.31], [4.8, -2.77, 15.31], [1.6, -10.16, 16.34], [4.8, -10.16, 16.34], [4.8, -10.16, 18.41], [3.2, -1.85, 18.41], [4.81, -10.1, 20.46], [1.56, -10.13, 20.5], [3.17, -3.65, 21.52], [3.18, -9.2, 21.51], [3.21, -11.07, 22.46], [1.58, -2.83, 22.54], [5.56, -3.62, 24.2], [0.1, -9.17, 6.67], [1.59, -8.31, 8.14], [3.21, -5.53, 8.06], [3.18, -7.39, 9.07], [0.02, -7.37, 9.2], [1.57, -0.94, 10.16], [1.62, -6.45, 10.15], [1.6, -6.47, 12.21], [1.6, -0.92, 12.21], [1.6, -6.47, 14.28], [1.6, -0.92, 14.28], [3.2, -5.54, 15.31], [1.6, -8.31, 15.31], [0.0, -7.39, 16.34], [3.2, -7.39, 16.34], [3.2, -7.39, 18.41], [0.0, -7.39, 18.41], [3.22, -7.35, 20.46], [-0.02, -7.42, 20.49], [0.01, -9.23, 21.71], [1.59, -6.49, 21.41], [1.65, -8.24, 22.55], [7.95, -13.81, 22.57], [3.46, -7.34, 24.11], [8.1, -11.94, 6.67], [-0.01, -5.54, 8.14], [1.61, -2.76, 8.06], [1.58, -4.62, 9.07], [8.02, -10.14, 9.2], [7.97, -12.02, 10.16], [0.02, -3.68, 10.15], [0.0, -3.69, 12.21], [8.0, -12.01, 12.21], [0.0, -3.69, 14.28], [8.0, -12.01, 14.28], [1.6, -2.77, 15.31], [0.0, -5.54, 15.31], [8.0, -10.16, 16.34], [1.6, -4.62, 16.34], [1.6, -4.62, 18.41], [8.0, -10.16, 18.41], [1.61, -4.62, 20.45], [7.96, -10.14, 20.46], [8.0, -11.99, 21.48], [0.01, -3.64, 21.4], [-0.02, -5.49, 22.51], [6.4, -11.09, 22.55], [1.52, -4.99, 24.1], [6.5, -9.17, 6.67], [7.99, -8.31, 8.14], [-1.59, -8.3, 8.06], [-0.02, -1.85, 9.07], [6.42, -7.37, 9.2], [6.37, -9.25, 10.16], [8.02, -6.45, 10.15], [8.0, -6.47, 12.21], [6.4, -9.24, 12.21], [8.0, -6.47, 14.28], [6.4, -9.24, 14.28], [0.0, 0.0, 15.31], [8.0, -8.31, 15.31], [6.4, -7.39, 16.34], [0.0, -1.85, 16.34], [0.0, -1.85, 18.41], [6.4, -7.39, 18.41], [0.02, -1.78, 20.48], [6.39, -7.36, 20.49], [6.37, -9.21, 21.58], [8.0, -6.47, 21.51], [8.01, -8.32, 22.52], [4.76, -8.25, 22.55], [8.24, -9.85, 24.11], [4.9, -6.4, 6.67], [6.39, -5.54, 8.14], [6.41, -11.07, 8.06], [7.98, -4.62, 9.07], [4.82, -4.6, 9.2], [4.77, -6.48, 10.16], [4.82, -11.99, 10.15], [6.4, -3.69, 12.21], [4.8, -6.47, 12.21], [6.4, -3.69, 14.28], [4.8, -6.47, 14.28], [6.4, -11.08, 15.31], [6.4, -5.54, 15.31], [4.8, -4.62, 16.34], [6.4, -12.93, 16.34], [8.0, -4.62, 18.41], [4.8, -4.62, 18.41], [6.42, -12.93, 20.45], [4.79, -4.61, 20.46], [4.83, -6.42, 21.51], [4.82, -11.97, 21.35], [6.42, -5.43, 22.55], [3.17, -5.54, 22.56], [8.15, -4.84, 24.13], [1.45, -7.99, 36.24], [3.65, -6.95, 36.55], [2.45, -6.26, 34.3], [2.65, -8.69, 34.33], [1.45, -7.99, 32.3], [3.65, -6.95, 32.32], [2.45, -6.26, 30.29], [2.65, -8.68, 30.27], [1.45, -7.99, 28.27], [3.64, -6.96, 28.26], [2.44, -6.27, 26.31], [2.63, -8.74, 26.06], [3.85, -9.37, 36.24], [6.05, -8.33, 36.55], [4.85, -7.65, 34.3], [5.05, -10.07, 34.33], [3.85, -9.38, 32.3], [6.05, -8.34, 32.32], [4.85, -7.65, 30.29], [5.05, -10.07, 30.27], [3.85, -9.38, 28.28], [6.05, -8.34, 28.26], [4.85, -7.64, 26.35], [5.08, -10.06, 26.02], [3.45, -4.53, 36.24], [5.65, -3.49, 36.55], [4.45, -2.8, 34.3], [4.65, -5.22, 34.33], [3.45, -4.53, 32.3], [5.65, -3.49, 32.32], [4.45, -2.8, 30.3], [4.65, -5.23, 30.27], [3.45, -4.53, 28.27], [5.67, -3.5, 28.29], [4.51, -2.81, 26.39], [4.64, -5.27, 26.02], [6.25, -10.76, 36.24], [8.45, -9.72, 36.55], [7.25, -9.03, 34.3], [7.45, -11.46, 34.33], [6.25, -10.76, 32.3], [8.45, -9.72, 32.32], [7.25, -9.03, 30.3], [7.46, -11.46, 30.27], [6.26, -10.77, 28.27], [8.46, -9.72, 28.26], [7.26, -9.02, 26.36], [7.45, -11.47, 26.02], [5.85, -5.91, 36.24], [8.05, -4.87, 36.55], [6.85, -4.18, 34.3], [7.05, -6.61, 34.33], [5.85, -5.91, 32.3], [8.05, -4.87, 32.32], [6.86, -4.19, 30.31], [7.05, -6.61, 30.27], [5.85, -5.92, 28.27], [8.05, -4.88, 28.27], [6.85, -4.2, 26.33], [7.04, -6.63, 25.98], [-0.95, -6.6, 36.24], [1.25, -5.56, 36.55], [0.05, -4.88, 34.3], [0.25, -7.3, 34.33], [-0.95, -6.61, 32.3], [1.25, -5.57, 32.32], [0.06, -4.88, 30.29], [0.25, -7.3, 30.27], [-0.95, -6.6, 28.26], [1.25, -5.57, 28.25], [0.05, -4.88, 26.32], [0.24, -7.3, 25.99], [8.25, -7.3, 36.24], [0.85, -0.71, 36.55], [9.25, -5.57, 34.3], [-0.15, -2.45, 34.33], [8.25, -7.3, 32.3], [0.85, -0.72, 32.32], [9.25, -5.57, 30.3], [-0.15, -2.45, 30.27], [8.25, -7.3, 28.28], [0.85, -0.71, 28.28], [9.25, -5.58, 26.35], [-0.15, -2.45, 25.98], [1.05, -3.14, 36.24], [3.25, -2.1, 36.55], [2.05, -1.41, 34.3], [2.25, -3.84, 34.33], [1.05, -3.14, 32.3], [3.25, -2.1, 32.32], [2.05, -1.41, 30.3], [2.25, -3.84, 30.27], [1.05, -3.14, 28.27], [3.25, -2.1, 28.27], [2.02, -1.39, 26.37], [2.3, -3.78, 26.12]], "largest_force_eV_per_A": 0.036}, "notes_on_the_results": {"warnings": ["Alone, the slab of AgScO₂ has states deep in its gap, as a face that isn't fully reconstructed does. Its bare levels, the dipole and the work may therefore be far from a real surface's, and so may the line-up where the crystals hardly bond.", "The joined cell has rearranged, moving an atom of Ag in AgScO₂ by 2.2 Å, and another search could end elsewhere.", "Alone, the slab of AgScO₂ has rearranged, moving an atom of Ag by 1.8 Å, much as in the joined cell. Its bare levels are that slab's, and the work is measured against it."]}, "run_times": ["structure search with the learned potential PET-MAD and D3 (216 atoms): 380 s on 16 vCPUs (AMD EPYC).", "r²SCAN+rVV10 potentials and edges of a bulk crystal in our DFT code (4 atoms): 5 s on 16 vCPUs (AMD EPYC).", "HSE06 band edges of a bulk crystal in our DFT code (4 atoms): 9 s on 16 vCPUs (AMD EPYC).", "r²SCAN+rVV10 relaxation of a slab in our DFT code, 3 runs (96 to 216 atoms): 42 to 953 s each on 16 vCPUs (AMD EPYC, Intel Xeon).", "r²SCAN+rVV10 single point of a slab in our DFT code (216 atoms): 393 s on 60 vCPUs (AMD EPYC).", "r²SCAN+rVV10 single point of a slab in our DFT code, 2 runs (96 to 120 atoms): 108 to 124 s each on 16 vCPUs (Intel Xeon)."]}